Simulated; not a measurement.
{"film": "amorphous In–Ga–Zn oxide (In:Ga:Zn = 5:1:6)", "defect": "two H in an oxygen vacancy", "series": "Pairs of H in oxygen vacancies in amorphous In–Ga–Zn oxide (In:Ga:Zn = 5:1:6), from site to site", "method": "Plane-wave PAW DFT in our DFT code, at the one k-point (¼, ¼, ¼) and at the film's own fixed lattice. r²SCAN found the structures, with the middle of a smooth cutoff at 330 eV in the searches and then at 540 eV. HSE06, DD-PBE0 and HISS are single points at those structures, at 510 eV. DD-PBE0 has 1/ε∞ = 0.256 of exact exchange, by the film's calculated ε∞, and HISS is a double range-separated hybrid. An even number of electrons was relaxed without spin, and then tested for a lower magnetic state in r²SCAN, but in the hybrids only at saddles with a narrow gap. \"HSE06, relaxed\" is no single point, but has each structure converged again in HSE06. At each charge DFT relaxed starting structures about the site, and for a full shell that stayed there a learned potential proposed more. The lowest form at the site was taken, which needn't be the lowest in the cell. Where hops were searched, it then settled, step by step, into any lower minimum that it reaches with its electrons kept, either over less than 0.2 eV or, if that minimum is no hop away, by a way no higher than its lowest hop. Values are for the settled form unless they say otherwise. At charge 0 only forms with both H on metals were searched, and others may lie lower. At +2, which was searched less widely, the pair is H₂, or one H on metal with a hydroxyl near it. A hop moves an O or H by over 1.5 Å to another site, or changes what an H is bonded to. It keeps any trapped electrons at every minimum and saddle on its way, and in r²SCAN has a barrier back of at least 0.15 eV. Its barrier is r²SCAN's highest saddle over the start, with no zero-point energy or correction for images. Where it has several, those within 0.1 eV of that one were tested too, and some lower ones, as where its prefactor is large. Its rate adds the waiting time over any of them that lengthens the wait by a quarter or more in some method. An untested one may still be the slowest. A rate is along that one way, and counts no time in any minimum but the start. A hop's end may fall further. A single hop may be undone, so these aren't the activation energies of diffusion. Climbing-image nudged elastic bands (NEBs) ran towards the likeliest neighbouring minima. A saddle was sought at each hump, and any that converged was relaxed down both sides, until saddles, or NEBs with no hump, joined the two ends, or a few rounds had run. The lowest hops found are given, with each sort of end in turn. Rates are from harmonic transition-state theory with quantum modes and no thermal expansion, times Skodje and Truhlar's tunnelling factor for a parabolic barrier. A prefactor is one saddle's rate divided by exp(−barrier/kT), so it includes the zero-point energy, which the barrier leaves out. Every method's rate has r²SCAN's prefactor, in which any other mode within 15 cm⁻¹ of zero counts as 15. The modes are the whole cell's, at the lower cutoff. Structures and charges are r²SCAN's. In, Ga and Zn count as bonded to O within 2.65, 2.35 and 2.5 Å, and to H within 2.45, 2.2 and 2.25. A bond to O is broken or made if it passes that by 0.15 Å on both sides. Coordinates are in Å from the O, the vacant site, the H or the middle of two H.", "film's_making": "The film is modelled by 7 cubic, periodic and stoichiometric cells of 162 atoms, with no surface and no hydrogen of their own. A learned potential cooled each from a melt, at 10 K/ps from 1,900 to 700 K, at no pressure. 1 more of this film's cells was dropped for beginning to crystallise. r²SCAN relaxed the cells to zero pressure, though a cube keeps a shear stress of about 1 GPa, and aged them: it put a vacancy (neutral, and +2) or a proton at each O, or a hydride beside each metal atom, relaxed, undid that and relaxed again, and kept any form that was over 0.04 eV lower with no O–O or metal–metal bond. A wider search can still find lower ones. A sputtered or ALD film isn't made so, and its structure may differ.", "known_errors": "At 34 sites r²SCAN's search was repeated with twice the effort and another seed. Of their 50 lowest barriers, 37 stayed within 0.05 eV. The rest moved by a median of 24%, and three several-fold, mostly as the defect began in another form. At the full cutoff and with opposite finite differences, 12 hops' r²SCAN prefactors moved by 0.08 of a decade (root mean square; 20%), but the harmonic approximation itself wasn't tested. Converged again in cells eight times as large, in r²SCAN at the lower cutoff, 61 barriers moved by 0.10 eV (root mean square; 12% of their mean), and most where the defect rearranges the film widely. Nine more had saddles whose filled level lay over r²SCAN's conduction edge or within 0.3 eV of it, and at least four of those ionised. Even with their electrons kept at the defect, the nine fell by 25% on average (17% in HSE06 at those structures), and two by over 75%. At the same structures, 31 r²SCAN barriers differed in VASP by 0.05 eV (root mean square; 6%). Against the RPA at the same structures, 36 barriers of defects with H were on average 12% lower in r²SCAN, and 7 to 8% in HSE06 and DD-PBE0, while HISS's scattered by 12%. For 24 of bare vacancies, the root mean square difference was 5% in HSE06 and DD-PBE0, 10% in r²SCAN and 14% in HISS.", "lab_check": "We found no measured barrier or rate that is known to be this defect's, so these values are unchecked. Models of films' anneals and transistors' drift that were built on like calculations have missed their tests against measurements.", "cell": {"atoms": "In30 Ga6 Zn36 O90", "side_Å": 12.75, "film's_density_g/cm³": 6.14}, "site": "cell 4, site 151 (In2Ga), an O that was chosen at random, apart from its cell's others", "charges": [{"charge": "0", "start": {"vacant_O_site_in_the_perfect_film": {"its_metals_(and_how_many_O_each_has)": "Ga at 1.84 Å (4 O), In at 2.06 Å (4 O), In at 2.16 Å (6 O)", "Bader_charge_e": -1.31, "electron's_potential_energy_over_the_mean_at_O_eV": -0.32}, "hydrogen_is": "two H on metals", "hydrogen": [{"nearest_O_Å": 2.721, "its_metals": "Ga at 1.66 Å (3 O), In at 1.88 Å (4 O)", "other_H_Å": 2.932, "Bader_charge_e": -0.44}, {"nearest_O_Å": 2.524, "its_metals": "Zn at 1.75 Å (4 O), In at 1.89 Å (5 O)", "other_H_Å": 2.932, "Bader_charge_e": -0.43}]}, "search": "121 relaxations at neighbouring places, 25 NEBs and 30 saddles", "ionising": "It can give electrons to the conduction band, as it becomes one H on metal and a hydroxyl. In r²SCAN the lowest such way found has its top 1.59 eV over the start. That is only an upper bound, and has no rate, since the band lies well over its true edge at this k-point.", "hops": [{"hop": "H moves among the metals", "saddles_on_the_way": 1, "H_moves_Å": [0.11, 1.59], "film's_change": {"furthest_move": "O by 0.82 Å", "move_over_0.5_Å": "1 O and 1 Zn", "bonds_broken": "1 Ga–O and 1 Zn–O"}, "saddle": {"its_unstable_mode_moves_most": "H", "hydrogen": [{"nearest_O_Å": 2.729, "its_metals": "Ga at 1.65 Å (3 O), In at 1.90 Å (4 O)", "other_H_Å": 2.7, "Bader_charge_e": -0.44}, {"nearest_O_Å": 2.405, "its_metals": "Zn at 1.67 Å (3 O), In at 2.22 Å (5 O)", "other_H_Å": 2.7, "Bader_charge_e": -0.47}], "atoms_within_3.5_Å_of_the_moving_H_xyz": "H 0.00 0.00 0.00; Zn -0.93 0.03 1.38; In -1.64 0.30 -1.47; O 1.68 -1.35 -1.07; In 2.49 -0.40 0.58; O -2.57 -0.08 0.37; H -0.57 -2.63 0.19; O 0.15 1.45 2.33; O -0.39 2.02 -1.93; O 2.40 1.65 0.14; Zn 1.65 2.00 -1.55; Ga 0.81 -2.89 -0.69; O -0.61 -0.83 -2.97; Zn 1.14 2.72 1.23; O -0.92 -1.39 2.77; Zn 1.50 -0.66 -2.87", "imaginary_wavenumber_cm⁻¹": 74}, "end": {"hydrogen_is": "two H on metals", "hydrogen": [{"nearest_O_Å": 2.685, "its_metals": "Ga at 1.66 Å (3 O), In at 1.89 Å (4 O)", "other_H_Å": 2.462, "Bader_charge_e": -0.44}, {"nearest_O_Å": 2.358, "its_metals": "Zn at 1.66 Å (3 O), In at 1.89 Å (4 O)", "other_H_Å": 2.462, "Bader_charge_e": -0.46}]}, "end_over_the_start_eV": {"r²SCAN": 0.02, "HSE06": 0.03, "DD-PBE0": 0.03, "HISS": -0.08, "HSE06, relaxed": 0.03}, "barrier_eV": {"r²SCAN": 0.19, "HSE06": 0.21, "DD-PBE0": 0.2, "HISS": 0.14, "HSE06, relaxed": 0.21}, "barrier's_range_across_methods": {"eV": 0.07, "percent_of_their_mean": 35}, "repeats": [{"method": "r²SCAN in VASP 6.6.1, with its usual PAW potentials (In_d, Ga_d, Zn, O and H), at 600 eV and at the same k-point and structures. Where a filled level lies within 0.5 eV of the conduction edge, the lower of a singlet and a triplet is taken. A charged cell's PBEsol start warns of BRMIX, as it begins from neutral atoms.", "barrier_eV": 0.22}], "zero-point_change_eV": -0.01, "rates": {"100 °C": {"prefactor_THz": 2.7, "log10_of_the_rate_per_second": {"r²SCAN": 9.9, "HSE06": 9.6, "DD-PBE0": 9.7, "HISS": 10.5, "HSE06, relaxed": 9.6}, "range_in_decades": 0.9, "H's_rate_over_D's": 1.2}, "250 °C": {"prefactor_THz": 2.6, "log10_of_the_rate_per_second": {"r²SCAN": 10.6, "HSE06": 10.4, "DD-PBE0": 10.5, "HISS": 11.0, "HSE06, relaxed": 10.4}, "range_in_decades": 0.6, "H's_rate_over_D's": 1.1}, "400 °C": {"prefactor_THz": 2.6, "log10_of_the_rate_per_second": {"r²SCAN": 11.0, "HSE06": 10.9, "DD-PBE0": 10.9, "HISS": 11.3, "HSE06, relaxed": 10.8}, "range_in_decades": 0.5, "H's_rate_over_D's": 1.1}}}, {"hop": "from two H on metals to H₂", "saddles_on_the_way": 2, "H_moves_Å": [2.86, 0.77], "film's_change": {"furthest_move": "O by 1.45 Å", "move_over_0.5_Å": "4 O, 2 Zn and 1 In", "bonds_broken": "1 In–O, 1 Ga–O and 2 Zn–O", "bonds_made": "3 In–O and 1 Zn–O"}, "saddle": {"its_unstable_mode_moves_most": "H", "hydrogen": [{"nearest_O_Å": 2.461, "its_metals": "Ga at 1.84 Å (3 O), In at 2.13 Å (4 O)", "other_H_Å": 1.173, "Bader_charge_e": -0.19}, {"nearest_O_Å": 2.404, "its_metals": "In at 1.99 Å (5 O), Zn at 2.06 Å (4 O)", "other_H_Å": 1.173, "Bader_charge_e": -0.35}], "atoms_within_3.5_Å_of_the_moving_H_xyz": "H 0.00 0.00 0.00; H -0.06 1.16 -0.19; Ga 1.23 -1.10 -0.82; In -0.35 -1.48 1.49; O 2.06 0.49 -1.26; Zn -1.01 1.87 1.50; O -0.52 0.33 2.61; In -1.18 1.95 -1.63; O -2.41 1.56 0.13; O 0.68 -2.03 -2.30; O 2.61 -1.94 0.03; In 3.06 1.33 0.32; O -0.14 1.01 -3.26; O -2.62 0.25 -2.22", "imaginary_wavenumber_cm⁻¹": 1090}, "end": {"hydrogen_is": "H₂", "hydrogen": [{"nearest_O_Å": 1.944, "other_H_Å": 0.753, "Bader_charge_e": 0.01}, {"nearest_O_Å": 2.268, "its_metals": "Zn at 2.23 Å (4 O)", "other_H_Å": 0.753, "Bader_charge_e": -0.05}], "trapped_electrons": {"of_the_highest_filled_level": "In with 3 O has 16% (and gains 0.61 e), Ga with 3 O has 16% (and gains 0.53 e)", "closest_of_those_metals": "In–Ga at 2.59 Å, against 3.22 in the perfect film"}}, "end_over_the_start_eV": {"r²SCAN": -0.01, "HSE06": -0.07, "DD-PBE0": -0.08, "HISS": -0.19, "HSE06, relaxed": -0.07}, "barrier_eV": {"r²SCAN": 1.32, "HSE06": 1.34, "DD-PBE0": 1.36, "HISS": 1.43, "HSE06, relaxed": 1.35}, "barrier's_range_across_methods": {"eV": 0.11, "percent_of_their_mean": 8}, "zero-point_change_eV": -0.08, "rates": {"100 °C": {"prefactor_THz": 1100.0, "log10_of_the_rate_per_second": {"r²SCAN": -2.8, "HSE06": -3.1, "DD-PBE0": -3.3, "HISS": -4.3, "HSE06, relaxed": -3.2}, "range_in_decades": 1.5, "H's_rate_over_D's": 3.9}, "250 °C": {"prefactor_THz": 420.0, "log10_of_the_rate_per_second": {"r²SCAN": 1.9, "HSE06": 1.7, "DD-PBE0": 1.5, "HISS": 0.8, "HSE06, relaxed": 1.6}, "range_in_decades": 1.1, "H's_rate_over_D's": 2.4}, "400 °C": {"prefactor_THz": 280.0, "log10_of_the_rate_per_second": {"r²SCAN": 4.5, "HSE06": 4.4, "DD-PBE0": 4.3, "HISS": 3.7, "HSE06, relaxed": 4.3}, "range_in_decades": 0.8, "H's_rate_over_D's": 2.0}}}, {"hop": "from two H on metals to one H on metal and a hydroxyl", "saddles_on_the_way": 3, "H_moves_Å": [0.08, 3.9], "film's_change": {"furthest_move": "O by 1.18 Å", "move_over_0.5_Å": "3 O, 4 Zn and 2 In", "bonds_broken": "4 In–O and 3 Zn–O", "bonds_made": "3 In–O and 3 Zn–O"}, "saddle": {"its_unstable_mode_moves_most": "H", "hydrogen": [{"nearest_O_Å": 2.715, "its_metals": "Ga at 1.65 Å (3 O), In at 1.89 Å (4 O)", "other_H_Å": 2.788, "Bader_charge_e": -0.45}, {"nearest_O_Å": 1.622, "its_metals": "In at 1.75 Å (3 O), Zn at 1.92 Å (4 O)", "other_H_Å": 2.788, "Bader_charge_e": -0.12}], "atoms_within_3.5_Å_of_the_moving_H_xyz": "H 0.00 0.00 0.00; O -1.35 -0.44 0.78; In 1.05 0.16 -1.39; Zn 0.19 0.18 1.90; O -1.19 -1.45 -1.95; H 1.25 -2.49 0.15; In -2.23 1.51 0.94; Ga -2.50 -1.31 -0.60; O -0.83 1.74 2.58; O 0.91 -1.33 2.85; O 1.89 1.44 2.28; O -1.60 1.84 -2.23; O 1.54 2.21 -1.93; Zn -0.10 3.03 -1.35; O 3.08 -0.88 -1.05; O -0.99 3.26 0.29", "imaginary_wavenumber_cm⁻¹": 509}, "end": {"hydrogen_is": "one H on metal and a hydroxyl", "hydrogen": [{"nearest_O_Å": 2.704, "its_metals": "Ga at 1.65 Å (3 O), In at 1.87 Å (4 O)", "other_H_Å": 3.758, "Bader_charge_e": -0.45}, {"nearest_O_Å": 0.97, "next_O_Å": 2.52, "between_those_O_Å": 3.17, "nearest_O's_metals": "Ga at 2.04 Å (5 O), Zn at 2.23 Å (4 O), In at 2.38 Å (6 O)", "other_H_Å": 3.758, "Bader_charge_e": 0.56}], "trapped_electrons": {"of_the_highest_filled_level": "In with 3 O has 24% (and gains 0.88 e), Zn with 4 O has 14% (and gains 0.24 e)", "closest_of_those_metals": "In–Zn at 2.65 Å, against 3.24 in the perfect film"}}, "end_over_the_start_eV": {"r²SCAN": -0.38, "HSE06": -0.49, "DD-PBE0": -0.49, "HISS": -0.47, "HSE06, relaxed": -0.48}, "barrier_eV": {"r²SCAN": 1.4, "HSE06": 1.4, "DD-PBE0": 1.41, "HISS": 1.46, "HSE06, relaxed": 1.41}, "barrier's_range_across_methods": {"eV": 0.06, "percent_of_their_mean": 4}, "zero-point_change_eV": -0.02, "rates": {"100 °C": {"prefactor_THz": 13.0, "log10_of_the_rate_per_second": {"r²SCAN": -5.9, "HSE06": -5.8, "DD-PBE0": -6.0, "HISS": -6.6, "HSE06, relaxed": -5.9}, "range_in_decades": 0.8, "H's_rate_over_D's": 1.7}, "250 °C": {"prefactor_THz": 11.0, "log10_of_the_rate_per_second": {"r²SCAN": -0.5, "HSE06": -0.5, "DD-PBE0": -0.6, "HISS": -1.0, "HSE06, relaxed": -0.5}, "range_in_decades": 0.6, "H's_rate_over_D's": 1.5}, "400 °C": {"prefactor_THz": 11.0, "log10_of_the_rate_per_second": {"r²SCAN": 2.5, "HSE06": 2.5, "DD-PBE0": 2.5, "HISS": 2.1, "HSE06, relaxed": 2.5}, "range_in_decades": 0.4, "H's_rate_over_D's": 1.4}}}]}], "note_on_the_runs": "A run of rough relaxations has up to four, with the time of all and the steps of the longest.", "run_times": ["rough r²SCAN relaxations of a search, in our DFT code, 32 runs (163 atoms): 159 to 661 s each on 8 vCPUs (AMD EPYC, Intel Xeon).", "rough r²SCAN bands, with their saddles and descents, in our DFT code, 25 runs (163 atoms): 85 to 1,645 s each on 8 vCPUs (AMD EPYC, Intel Xeon).", "r²SCAN saddle search and single point, in our DFT code, 4 runs (163 atoms): 163 to 432 s each on 8 vCPUs (AMD EPYC, Intel Xeon).", "single points in HSE06, DD-PBE0, HISS, with the search for lower states, in our DFT code, 2 runs (163 atoms): 1,434 to 2,843 s each on 16 vCPUs (Intel Xeon).", "HSE06 saddle search and single point, in our DFT code, 2 runs (163 atoms): 879 to 1,041 s each on 16 vCPUs (Intel Xeon).", "r²SCAN relaxation and single point, in our DFT code, 3 runs (163 atoms): 141 to 147 s each on 8 vCPUs (AMD EPYC).", "single points in HSE06, DD-PBE0, HISS, with the search for lower states, in our DFT code, 4 runs (163 atoms): 36 to 41 s each on one H200.", "HSE06 relaxation and single point, in our DFT code, 2 runs (163 atoms): 20 to 27 s each on one H200.", "the whole cell's rough r²SCAN force constants, by finite differences, in our DFT code, 4 runs (163 atoms): 162 to 177 s each on one H200.", "HSE06 saddle search and single point, in our DFT code (163 atoms): 26 s on one H200.", "HSE06 relaxation and single point, in our DFT code (163 atoms): 22 s on one H100."]}